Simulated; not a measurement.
{"formula": "Pd13In5", "space_group": "C2/m", "property": "plasma frequency and Fermi velocity", "method": {"name": "r²SCAN", "program": "The DFT code and BoltzTraP2 26.3.1", "known_error": "In our tests on 28 metals, its plasma frequencies missed the measured ones by 13% in the median and were mostly too high, most of all in the magnets Fe and FeSn, at 1.7 and 2.6 times the measured."}, "notes": ["BoltzTraP2 interpolated the bands from 4424 irreducible k-points. The sums over the Fermi surface are at 300 K, without spin–orbit coupling. The plasma frequency is Drude's, unscreened. All electrons are taken to have one mean free path λ, which isn't calculated. Correlations that make electrons heavier are left out."], "structure": {"cell": {"a": 25.55, "b": 4.131, "c": 5.634, "beta": 101.38}, "sites": [["Pd", "2a", 0, 0, 0], ["Pd", "4i", 0.1124, 0, 0.5911], ["Pd", "4i", 0.2178, 0, 0.1045], ["Pd", "4i", 0.224, 0, 0.6041], ["Pd", "4i", 0.3344, 0, 0.6784], ["Pd", "4i", 0.44, 0, 0.1907], ["Pd", "4i", 0.4468, 0, 0.6946], ["In", "2c", 0, 0, 0.5], ["In", "4i", 0.1071, 0, 0.0992], ["In", "4i", 0.3266, 0, 0.1864]], "relaxed_in": "r²SCAN", "starting_structure": "a guess, made by putting other elements into another crystal's structure, and relaxing or resizing it with learned potentials"}, "values": {"plasma_frequency_eV": 4.04, "rms_fermi_velocity_1e5_m_per_s": 6.39, "resistivity_times_mean_free_path_1e-16_ohm_m2": 20.4, "lowest_plasma_frequency_eV": 3.5, "highest_plasma_frequency_eV": 4.4, "resistivity_times_mean_free_path_along_best_axis_1e-16_ohm_m2": 17.2, "resistivity_times_mean_free_path_along_worst_axis_1e-16_ohm_m2": 27.3}, "ground_state": {"method": "r²SCAN", "program": "dft", "energy_above_hull_meV_per_atom": 19, "magnetic_order": "none"}, "notes_on_the_results": {"notes": ["The plasma frequency is 4.40 eV at 6° from the normal to the ab plane, 4.18 along b and 3.50 at 6° from a, with a root mean square of 4.04. On their own k-mesh, these sums have 0.25 states per eV and atom at the Fermi level.", "The resistivity times λ is 17.2 × 10⁻¹⁶ Ω m² normal to the ab plane, 19.1 along b and 27.3 along a, with a harmonic mean of 20.4."]}, "run_times": {"this_property": ["r²SCAN single point with band energies, 18 runs (18 atoms, 160 k-points): from 23 s (bands at 195 k-points) to 2.0 min (bands at 553 k-points) on 16 vCPUs, summing to 21 min.", "BoltzTraP2, band interpolation and Boltzmann transport, 4 runs (18 atoms): from 5 s (9 bands, 85 irreducible k-points) to 16 s (10 bands, 1,498 irreducible k-points) on 4 vCPUs (AMD EPYC), summing to 34 s.", "BoltzTraP2, band interpolation and Boltzmann transport (18 atoms, 10 bands, 4,424 irreducible k-points): 45 s on 32 vCPUs (AMD EPYC).", "Together these used 5.9 vCPU-hours."]}}